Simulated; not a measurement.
{"material": "Al0.67Sc0.33N with Ca on 18.8% of the cation sites and compensating vacancies on 6.25% of the N sites, stress-free", "wanted": "its permittivity, stiffness and piezoelectric constants", "series": ["Wurtzites with 9 Ca on cation sites and 3 anion vacancies, in a cell of 48 formula units, stress-free: the host changes", "Al0.67Sc0.33N with 9 X on cation sites and 3 anion vacancies, in a cell of 48 formula units, stress-free: the element X changes", "Al0.67Sc0.33N with 3n Ca on cation sites and n anion vacancies, in a cell of 48 formula units, stress-free: the number n changes"], "method": "Plane-wave PAW DFT, at 0 K, in a neutral periodic cell of 48 formula units, Al23Sc16Ca9N45, with a smooth cutoff centred at 570 eV (510 in HSE06). Structures were searched with the learned potential PET-MAD, and relaxed on the forces of r²SCAN+rVV10. The cations are in one fixed quasi-random arrangement. Vacancies and guest anions are on the lowest sites that a search of the stress-free phase found. The cell's a and c are relaxed, and it keeps its hexagonal shape.", "phases": {"wurtzite": {"not_found": "It had 1 of its 24 columns turn over. It ended with a mean buckling of 0.22 Å, 9 columns flat, and its atoms 0.21 Å rms sideways from their sites."}}, "run_times": ["one phase's search with PET-MAD, and its r²SCAN+rVV10 relaxations, 2 runs (93 atoms): 892 to 2,502 s each on 8 vCPUs (AMD EPYC).", "r²SCAN+rVV10 relaxations and responses to fields and strains, for 1 phase, in the DFT code (93 atoms): 771 s on 16 vCPUs (AMD EPYC).", "the phases relaxed again in r²SCAN, in the DFT code, with steps from PET-MAD (93 atoms): 66 s on 8 vCPUs (Intel Xeon).", "the phases relaxed again in PBEsol, in the DFT code, with steps from PET-MAD (93 atoms): 63 s on 8 vCPUs (Intel Xeon).", "the phases relaxed again in LDA, in the DFT code, with steps from PET-MAD (93 atoms): 59 s on 8 vCPUs (Intel Xeon).", "HSE06 relaxations and responses to fields and strains, for 1 phase, in the DFT code (93 atoms): 175 s on one H100."]}